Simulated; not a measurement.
{"material": "Fm-3m Pt(100) on P2₁/c ZnAs₂(100)", "family": "metals on semiconductors and insulators", "design": {"substrate": "ZnAs2", "film": "Pt", "fit": 1}, "method": "One abrupt interface between two stoichiometric slabs in vacuum, at 0 K, with the film strained to the substrate. Indices are on the axes of each space group's standard setting. Each crystal was relaxed beforehand in r²SCAN+rVV10 in VASP. The learned potential PET-MAD ranked its faces and endings, and with D3 chose the arrangement, and but for magnetic metals and some other magnets set the film's thinning and inner displacements and each slab's far face, which DFT holds as they are. r²SCAN+rVV10 in our DFT code (PAW, 480 eV, dipole correction) relaxed up to 6 Å on each side of the interface, and the same atoms of each slab alone, for up to three pairs of endings. The values are those of the pair with the highest work of separation less the cost of its two cuts, which is the potential's less what the bare slabs gain in DFT. Band edges are those of the unstrained bulk crystals in HSE06, plus any spin–orbit shift from r²SCAN in VASP, lined up by the atoms' potentials in each slab's middle, and followed to the interface along any field there.", "check_against_measurements": {"summary": "The barriers were compared with published measurements on 249 pairs, whatever face was measured and with a pair's two barriers related by its measured gap, and were 0.45 eV off for electrons and 0.53 for holes (root mean square), with the largest misses on wide gaps. Their differences between two substrates under one metal beat predicting none, though for electrons only narrowly without the gaps of over 5 eV, but those between two metals on one substrate didn't: they were 0.44 eV off against 0.38, though 70% of those measured at 0.2 eV or more had the right sign. The works were compared with those of 62 pairs, mostly from liquid drops on ceramics or glass and then raised by 28% (the median by which the solid metals' calculated surface energies exceed their liquids' measured surface tensions), and were 0.76 J/m² too high on average, most of all on nitrides, SiC and diamond, and their differences were worse than predicting none (1.04 against 0.54 J/m²). The dipole is unchecked. Where two metals' barriers were calculated to differ by 0.65 eV or more, the measured difference was typically a third of that, so a ranking of metals is the calculation's, and may not hold in real contacts. The 25 electron barriers that were calculated at 0.6 eV or less, with 1.5 eV or more for holes, were 0.5 eV too low on average. About a fifth of the library was added after this comparison: most of its magnets, ordered alloys and semimetals, every crystal of over 24 atoms, and those with Pr, Nd or a noble gas. Eleven electron barriers with those metals, seven of them Cr's, were then 0.77 eV off, or 0.43 without Cr on BN, which was 2.2 eV too low. Three more were stopped unfinished.", "properties": {"electron barrier": {"bar": "missed, with an error in a change of substrate of 0.63 eV, against a bar of 0.40 and 1.31 for predicting no change", "least_change_taken_as_resolved": "0.65 eV"}, "hole barrier": {"bar": "missed, with an error in a change of substrate of 0.80 eV, against a bar of 0.40 and 1.71 for predicting no change", "least_change_taken_as_resolved": "0.8 eV"}}, "failed": {"a barrier's change between two metals on one substrate": "an error of 0.44 eV, against a bar of 0.40 and 0.38 for predicting no change", "work of separation": "an error in a change of 1.04 J/m², against a bar of 0.45 and 0.54 for predicting no change"}}, "known_limit": "Against measurements of liquid metals on crystals with a gap, this method's works of separation did worse than predicting no change. They are those of ideal, clean faces, and can be many times the measured ones, above all on diamond, SiC and nitrides.", "warnings": ["Nothing tests how far the two crystals would react in time, or whether this interface could be grown. Other faces, endings or oxygen contents can give very different values."], "substrate": {"formula": "ZnAs2", "space_group": "P2_1/c", "lattice_lengths_A": [9.262, 7.651, 7.978], "face": "(100)", "cells_in_the_ending": 1, "outer_planes_before_relaxing": "Zn₂As₂, As₄ at 1.3 Å, Zn₂As₂ at 2.8 Å", "on_the_relaxed_bare_face": "each element's outermost atom lies at a depth of 0.0 Å for As and 0.5 Å for Zn", "hse06_gap_eV": 0.88, "r2scan_rvv10_gap_without_spin_orbit_coupling_eV": 0.49, "spin_orbit_coupling_included": true, "bare_ionisation_energy_eV": 4.61, "bare_electron_affinity_eV": 3.73}, "film": {"formula": "Pt", "space_group": "Fm-3m", "lattice_lengths_A": [3.935, 3.935, 3.935], "face": "(100)", "cells_in_the_ending": 1, "outer_planes_before_relaxing": "Pt, Pt at 2.0 Å", "note": "The lattice lengths are the unstrained crystal's, and the bare levels the strained film's.", "bare_work_function_eV": 5.81}, "fit": "8 cells of Pt(100) on 1 of ZnAs₂(100), with [010] along [010], in 61.0 Å² and 120 atoms; the film is strained by +1.4% and −2.8% in the plane and +1.4% along its normal", "values": {"electron_barrier_eV": 0.61, "hole_barrier_eV": 0.27, "work_of_separation_J_per_m2": 2.75, "shortest_distance_across_A": 2.42, "interface_dipole_eV": 1.47}, "standard_errors": {}, "definitions": {"electron_barrier_eV": "The substrate's conduction edge less the Fermi level.", "hole_barrier_eV": "The Fermi level less the substrate's valence edge.", "work_of_separation_J_per_m2": "The energy to part the interface into two relaxed slabs, with the film still strained.", "shortest_distance_across_A": "The shortest distance between an atom of the substrate and one of the film.", "interface_dipole_eV": "How far joining raises the film's levels against the substrate's, from where a common vacuum level puts them."}, "search": ["the learned potential PET-MAD, with D3's dispersion, relaxed 32 placings, and has a work of separation of 2.68 J/m² for this one", "ZnAs₂ ends, before relaxing and in one cell of its face, in Zn₂As₂, As₄ at 1.3 Å, Zn₂As₂ at 2.8 Å"], "other_endings": [], "bonding": "shortest distance across 2.42 Å (Pt–As, the film's atom first); contacts within 1.17 times their covalent radii and 0.7 Å of both atoms' shortest: Pt–As 13.1 per nm² at 2.42–2.63 Å, Pt–Zn 13.1 per nm² at 2.54–2.66 Å", "structure": {"cell_A": [[7.651, 0.0, 0.0], [0.0, 7.978, 0.0], [0.0, 0.0, 50.4]], "symbols": "Zn Zn As As As As As As Zn Zn As As As As Zn Zn As As As As As As Zn Zn Zn Zn As As As As As As Zn Zn As As As As Zn Zn As As As As As As Zn Zn Zn Zn As As As As As As Zn Zn As As As As Zn Zn As As As As As As Zn Zn Pt Pt Pt Pt Pt Pt Pt Pt Pt Pt Pt Pt Pt Pt Pt Pt Pt Pt Pt Pt Pt Pt Pt Pt Pt Pt Pt Pt Pt Pt Pt Pt Pt Pt Pt Pt Pt Pt Pt Pt Pt Pt Pt Pt Pt Pt Pt Pt", "substrate_atoms": 72, "positions_from_the_learned_potential_A": [[4.9, 4.98, 7.29], [6.58, 0.99, 7.28], [4.22, 0.97, 6.74], [7.25, 4.96, 6.74], [3.85, 2.94, 8.16], [7.62, 6.94, 8.16], [3.89, 7.01, 8.22], [7.59, 3.02, 8.22], [1.9, 6.97, 9.62], [1.92, 2.98, 9.63], [5.69, 3.0, 9.78], [5.79, 6.99, 9.78], [1.95, 4.98, 10.96], [1.87, 0.99, 10.96], [5.75, 1.01, 11.13], [5.72, 4.99, 11.13], [3.74, 1.01, 12.52], [0.09, 5.0, 12.52], [3.77, 4.97, 12.56], [0.06, 0.98, 12.56], [3.25, 6.99, 13.85], [0.57, 3.0, 13.85], [3.05, 2.98, 13.88], [0.77, 6.97, 13.88], [4.6, 6.98, 15.89], [6.88, 2.99, 15.89], [4.4, 2.98, 15.92], [7.08, 6.96, 15.92], [3.88, 4.99, 17.21], [7.59, 1.01, 17.21], [3.91, 0.97, 17.25], [7.57, 4.96, 17.25], [1.91, 0.99, 18.67], [1.92, 4.98, 18.67], [5.7, 4.98, 18.8], [5.77, 0.99, 18.8], [1.95, 6.98, 20.02], [1.88, 2.99, 20.02], [5.74, 2.99, 20.14], [5.73, 6.98, 20.14], [3.74, 3.01, 21.57], [0.09, 7.0, 21.57], [3.77, 6.97, 21.61], [0.06, 2.98, 21.61], [3.25, 1.01, 22.9], [0.57, 5.0, 22.9], [3.05, 4.98, 22.93], [0.77, 0.99, 22.93], [4.6, 1.0, 24.93], [6.88, 4.99, 24.93], [4.4, 4.97, 24.96], [7.08, 0.98, 24.96], [3.88, 6.99, 26.25], [7.59, 3.0, 26.25], [3.91, 2.97, 26.29], [7.57, 6.96, 26.29], [1.91, 2.98, 27.71], [1.92, 6.98, 27.71], [5.7, 6.99, 27.84], [5.77, 3.0, 27.84], [1.95, 0.99, 29.11], [1.88, 4.98, 29.1], [5.76, 4.99, 29.15], [5.72, 1.0, 29.15], [3.8, 5.01, 30.56], [0.03, 1.02, 30.57], [3.82, 0.98, 30.63], [0.01, 4.97, 30.62], [3.78, 3.03, 32.18], [0.07, 7.0, 32.18], [3.76, 6.95, 32.02], [0.09, 2.97, 32.02], [3.84, 6.99, 43.66], [3.84, 1.01, 41.73], [3.84, 7.0, 39.74], [3.84, 1.0, 37.74], [3.85, 6.99, 35.72], [3.85, 0.95, 33.74], [0.01, 6.99, 43.66], [0.01, 1.01, 41.73], [0.01, 7.0, 39.74], [0.01, 1.01, 37.74], [7.64, 6.99, 35.78], [7.65, 1.05, 33.77], [1.92, 5.0, 43.66], [1.92, 6.99, 41.73], [1.92, 5.0, 39.74], [1.92, 6.99, 37.76], [1.92, 4.99, 35.78], [1.9, 6.98, 33.74], [3.84, 3.0, 43.66], [3.84, 5.0, 41.73], [3.84, 3.01, 39.74], [3.84, 5.0, 37.74], [3.85, 3.0, 35.78], [3.85, 5.03, 33.78], [5.75, 5.0, 43.66], [5.75, 6.99, 41.73], [5.75, 5.0, 39.74], [5.75, 6.99, 37.77], [5.75, 4.99, 35.76], [5.77, 6.98, 33.64], [0.01, 3.0, 43.66], [0.01, 5.0, 41.73], [0.01, 3.01, 39.74], [0.01, 4.99, 37.74], [7.64, 3.0, 35.72], [0.0, 4.94, 33.75], [1.92, 1.01, 43.66], [1.92, 3.0, 41.73], [1.92, 1.01, 39.74], [1.92, 3.0, 37.76], [1.93, 1.0, 35.77], [1.94, 2.99, 33.74], [5.75, 1.01, 43.66], [5.75, 3.0, 41.73], [5.75, 1.01, 39.74], [5.75, 3.0, 37.77], [5.74, 1.0, 35.76], [5.73, 2.99, 33.64]], "relaxed_positions_A": [[4.9, 4.98, 7.29], [6.58, 0.99, 7.28], [4.22, 0.97, 6.74], [7.25, 4.96, 6.74], [3.85, 2.94, 8.16], [7.62, 6.94, 8.16], [3.89, 7.01, 8.22], [7.59, 3.02, 8.22], [1.9, 6.97, 9.62], [1.92, 2.98, 9.63], [5.69, 3.0, 9.78], [5.79, 6.99, 9.78], [1.95, 4.98, 10.96], [1.87, 0.99, 10.96], [5.75, 1.01, 11.13], [5.72, 4.99, 11.13], [3.74, 1.01, 12.52], [0.09, 5.0, 12.52], [3.77, 4.97, 12.56], [0.06, 0.98, 12.56], [3.25, 6.99, 13.85], [0.57, 3.0, 13.85], [3.05, 2.98, 13.88], [0.77, 6.97, 13.88], [4.6, 6.98, 15.89], [6.88, 2.99, 15.89], [4.4, 2.98, 15.92], [7.08, 6.96, 15.92], [3.88, 4.99, 17.21], [7.59, 1.01, 17.21], [3.91, 0.97, 17.25], [7.57, 4.96, 17.25], [1.91, 0.99, 18.67], [1.92, 4.98, 18.67], [5.7, 4.98, 18.8], [5.77, 0.99, 18.8], [1.95, 6.98, 20.02], [1.88, 2.99, 20.02], [5.74, 2.99, 20.14], [5.73, 6.98, 20.14], [3.74, 3.01, 21.57], [0.09, 7.0, 21.57], [3.77, 6.97, 21.61], [0.06, 2.98, 21.61], [3.25, 1.01, 22.9], [0.57, 5.0, 22.9], [3.05, 4.98, 22.93], [0.77, 0.99, 22.93], [4.6, 1.0, 24.93], [6.88, 4.99, 24.93], [4.4, 4.97, 24.96], [7.08, 0.98, 24.96], [3.88, 6.99, 26.25], [7.59, 3.0, 26.25], [3.91, 2.97, 26.29], [7.57, 6.96, 26.29], [1.91, 2.98, 27.74], [1.92, 6.98, 27.74], [5.7, 6.98, 27.82], [5.77, 2.99, 27.82], [1.95, 0.99, 29.14], [1.88, 4.98, 29.13], [5.75, 4.99, 29.13], [5.73, 1.0, 29.14], [3.81, 5.02, 30.57], [0.02, 1.03, 30.58], [3.84, 0.98, 30.65], [-0.01, 4.97, 30.64], [3.8, 3.03, 32.2], [0.03, 7.01, 32.2], [3.78, 6.95, 32.05], [0.06, 2.97, 32.06], [3.83, 6.99, 43.66], [3.83, 1.0, 41.73], [3.83, 6.99, 39.74], [3.84, 1.0, 37.76], [3.84, 6.99, 35.76], [3.83, 0.96, 33.82], [0.01, 6.99, 43.66], [0.01, 1.0, 41.73], [0.01, 6.99, 39.74], [0.0, 1.01, 37.76], [7.64, 6.99, 35.82], [7.66, 1.04, 33.86], [1.92, 4.99, 43.66], [1.92, 6.99, 41.73], [1.92, 5.0, 39.74], [1.92, 6.99, 37.78], [1.92, 4.99, 35.82], [1.89, 6.98, 33.75], [3.83, 3.0, 43.66], [3.83, 4.99, 41.73], [3.83, 3.0, 39.74], [3.84, 5.0, 37.76], [3.85, 2.99, 35.82], [3.83, 5.03, 33.87], [5.75, 4.99, 43.66], [5.75, 6.99, 41.73], [5.75, 5.0, 39.74], [5.74, 6.99, 37.79], [5.75, 4.99, 35.8], [5.76, 6.98, 33.69], [0.01, 3.0, 43.66], [0.01, 4.99, 41.73], [0.01, 3.0, 39.74], [0.0, 4.99, 37.76], [7.65, 3.0, 35.76], [0.01, 4.95, 33.83], [1.92, 1.0, 43.66], [1.92, 3.0, 41.73], [1.92, 1.01, 39.74], [1.92, 3.0, 37.78], [1.92, 1.0, 35.82], [1.95, 2.99, 33.75], [5.75, 1.0, 43.66], [5.75, 3.0, 41.73], [5.75, 1.01, 39.74], [5.75, 3.0, 37.79], [5.74, 1.0, 35.8], [5.73, 2.99, 33.69]], "largest_force_eV_per_A": 0.021}, "run_times": ["structure search with the learned potential PET-MAD and D3 (120 atoms): 144 s on 16 vCPUs (Intel Xeon).", "r²SCAN+rVV10 potentials and edges of a bulk crystal in our DFT code (24 atoms): 14 s on 16 vCPUs (AMD EPYC).", "HSE06 band edges of a bulk crystal in our DFT code (24 atoms): 10 s on 60 vCPUs (AMD EPYC).", "r²SCAN+rVV10 relaxation of a slab in our DFT code, 3 runs (48 to 120 atoms): 52 to 198 s each on 16 vCPUs (AMD EPYC).", "r²SCAN+rVV10 single point of a slab in our DFT code, 3 runs (48 to 120 atoms): 70 to 272 s each on 16 vCPUs (AMD EPYC, Intel Xeon)."]}